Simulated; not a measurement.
{"material": "R3m GeTe(11-20) on Ia-3 Lu₂O₃(110)", "family": "junctions of semiconductors and insulators", "design": {"substrate": "Lu2O3", "film": "GeTe", "fit": 1}, "method": "One abrupt interface between two stoichiometric slabs in vacuum, at 0 K, with the film strained to the substrate. Indices are on the axes of each space group's standard setting. Each crystal was relaxed beforehand in r²SCAN+rVV10 in VASP. The learned potential PET-MAD ranked its faces and endings, and with D3 chose the arrangement, and but for magnetic metals and some other magnets set the film's thinning and inner displacements and each slab's far face, which DFT holds as they are. r²SCAN+rVV10 in our DFT code (PAW, 480 eV, dipole correction) relaxed up to 6 Å on each side of the interface, and the same atoms of each slab alone, for up to three pairs of endings. The values are those of the pair with the highest work of separation less the cost of its two cuts, which is the potential's less what the bare slabs gain in DFT. Band edges are those of the unstrained bulk crystals in HSE06, plus any spin–orbit shift, lined up by the atoms' potentials in each slab's middle, and followed to the interface along any field there. The spin–orbit shifts of GeTe are HSE06's own, on that build. They're how far the whole zone's edges move, against the mean potential, when the coupling is turned on. The spin–orbit shifts of Lu₂O₃ are from r²SCAN in VASP.", "check_against_measurements": {"summary": "The valence offsets were compared with published measurements on 103 pairs, whatever face was measured, and the conduction offsets on 40, many of them derived from measured gaps. They were 0.91 and 0.93 eV off (root mean square). Half of the valence offsets were within 0.38 eV, but 19 missed by over 1 eV, and the worst by 3.9 eV. Sorted afterwards, those with a face that is said to be made neutral by a partly filled plane, or with a warning of a field, did no better than predicting no change, and those with a gap of over 6 eV were about 1.2 eV off. The work and the dipole are unchecked. About a fifth of the library was added after this comparison: most of its magnets, ordered alloys and semimetals, every crystal of over 24 atoms, and those with Pr, Nd or a noble gas.", "properties": {"valence offset": {"bar": "missed, with a mean error in a change of 0.92 eV, against a bar of 0.35 and 1.76 for predicting no change", "least_change_taken_as_resolved": "0.95 eV"}, "conduction offset": {"bar": "missed, with a mean error in a change of 0.70 eV, against a bar of 0.35 and 1.42 for predicting no change", "least_change_taken_as_resolved": "0.95 eV"}}}, "known_limit": "Where our DFT code holds a lanthanide's 4f shell in the core, it uses pslibrary's PAW files with an added f projector. That projector was set by agreement with VASP, so a repeat in VASP isn't wholly independent. Our DFT code often warns that a k-mesh, which is shifted off Γ, lacks the crystal's symmetry. For 107 bulk crystals with that warning, the HSE06 gaps were within 0.1 eV of VASP's. Its effect on the slabs is untested.", "warnings": ["The 4f electrons of Lu are held in the core, as for a trivalent atom, by pslibrary's PAW files with an added f projector that was set by agreement with VASP.", "Only those faces of Lu₂O₃ that have small cells were tried, so it may have one of lower energy.", "Nothing tests how far the two crystals would react in time, or whether this interface could be grown. Other faces, endings or oxygen contents can give very different values."], "caution": "Some of these results are doubtful; see the notes after them.", "substrate": {"formula": "Lu2O3", "space_group": "Ia-3", "lattice_lengths_A": null, "face": "(110)", "cells_in_the_ending": 1, "outer_planes_before_relaxing": "LuO₃, Lu₃O₂ at 0.4 Å, O at 0.6 Å, Lu₃O₃ at 2.0 Å", "on_the_relaxed_bare_face": "each element's outermost atom lies at a depth of 0.0 Å for O and 0.2 Å for Lu", "hse06_gap_eV": 5.72, "r2scan_rvv10_gap_without_spin_orbit_coupling_eV": 4.64, "spin_orbit_coupling_included": true, "bare_ionisation_energy_eV": 6.21, "bare_electron_affinity_eV": 0.5}, "film": {"formula": "GeTe", "space_group": "R3m", "lattice_lengths_A": [4.177, 4.177, 10.751], "face": "(11-20)", "cells_in_the_ending": 1, "outer_planes_before_relaxing": "GeTe, GeTe at 2.1 Å", "on_the_relaxed_bare_face": "each element's outermost atom lies at a depth of 0.0 Å for Te and 0.3 Å for Ge", "note": "The lattice lengths are the unstrained crystal's, and the bare levels the strained film's.", "hse06_gap_eV": 0.6, "r2scan_rvv10_gap_without_spin_orbit_coupling_eV": 0.55, "spin_orbit_coupling_included": true, "bare_ionisation_energy_eV": 4.62, "bare_electron_affinity_eV": 4.01}, "fit": null, "values": {"valence_offset_eV": 3.32, "conduction_offset_eV": -1.8, "work_of_separation_J_per_m2": 0.79, "shortest_distance_across_A": 1.87, "interface_dipole_eV": 1.72, "alignment": "straddling (type I), with the lower conduction edge in GeTe and the higher valence edge in GeTe"}, "standard_errors": {}, "definitions": {"valence_offset_eV": "The film's valence edge less the substrate's.", "conduction_offset_eV": "The film's conduction edge less the substrate's.", "work_of_separation_J_per_m2": "The energy to part the interface into two relaxed slabs, with the film still strained.", "shortest_distance_across_A": "The shortest distance between an atom of the substrate and one of the film.", "interface_dipole_eV": "How far joining raises the film's levels against the substrate's, from where a common vacuum level puts them."}, "search": ["the learned potential PET-MAD, with D3's dispersion, relaxed 64 placings of 2 pairs of endings, and has a work of separation of 0.85 J/m² for this one", "Lu₂O₃ ends, before relaxing and in one cell of its face, in LuO₃, Lu₃O₂ at 0.4 Å, O at 0.6 Å, Lu₃O₃ at 2.0 Å", "GeTe ends, before relaxing and in one cell of its face, in GeTe, GeTe at 2.1 Å"], "other_endings": ["in the same DFT with Lu₂O₃ ending in Lu₃O₃, LuO₃ at 0.4 Å, LuO₃ at 1.8 Å, Lu₃O₂ at 2.2 Å, which ranks 0.04 J/m² behind: valence offset +3.05 eV, conduction offset −2.06 eV, dipole +1.66 eV and work of separation 0.76 J/m², with a bare ionisation energy of 6.01 eV for Lu₂O₃ and Ge–O nearest across (its joined cell's furthest atom, of Ge, moved 1.41 Å; less sure, for a rearranged joined cell and the start of a reaction or of mixing)"], "bonding": "shortest distance across 1.87 Å (Ge–O, the film's atom first); contacts within 1.17 times their covalent radii and 0.7 Å of both atoms' shortest: Ge–O 2.7 per nm² at 1.87–1.96 Å, Ge–Lu 2.0 per nm² at 3.04–3.41 Å, Te–Lu 5.4 per nm² at 3.06–3.72 Å", "structure": {"cell_A": [[5.912, 8.36, 0.0], [-11.824, 8.36, 0.0], [0.0, 0.0, 53.76]], "symbols": "Lu O O O Lu Lu O O O Lu O Lu O O Lu Lu O O Lu O Lu O O O Lu Lu O O O Lu O Lu O O Lu Lu O O Lu O Lu O O O Lu Lu O O O Lu O Lu O O Lu Lu O O Lu O Lu O O O Lu Lu O O O Lu O Lu O O Lu Lu O O Lu O Lu O O O Lu Lu O O O Lu O Lu O O Lu Lu O O Lu O Lu O O O Lu Lu O O O Lu O Lu O O Lu Lu O O Lu O Lu O O O Lu Lu O O O Lu O Lu O O Lu Lu O O Lu O Lu O O O Lu Lu O O O Lu O Lu O O Lu Lu O O Lu O Lu O O O Lu Lu O O O Lu O Lu O O Lu Lu O O Lu O Lu O O O Lu Lu O O O Lu O Lu O O Lu Lu O O Lu O Ge Te Ge Te Ge Te Ge Te Ge Te Ge Te Ge Te Ge Te Ge Te Ge Te Ge Te Ge Te Ge Te Ge Te Ge Te Ge Te Ge Te Ge Te Ge Te Ge Te Ge Te Ge Te Ge Te Ge Te Ge Te Ge Te Ge Te Ge Te Ge Te Ge Te Ge Te Ge Te Ge Te Ge Te Ge Te Ge Te Ge Te Ge Te Ge Te Ge Te Ge Te Ge Te Ge Te Ge Te Ge Te Ge Te Ge Te Ge Te Ge Te Ge Te Ge Te Ge Te Ge Te Ge Te Ge Te Ge Te Ge Te Ge Te Ge Te Ge Te Ge Te Ge Te Ge Te Ge Te Ge Te Ge Te", "substrate_atoms": 200, "positions_from_the_learned_potential_A": [[1.67, 4.94, 6.76], [5.23, 7.74, 6.68], [-6.86, 9.11, 6.68], [-8.02, 13.32, 6.76], [-7.61, 11.17, 6.95], [-1.71, 7.02, 6.97], [-5.55, 11.52, 7.08], [1.95, 2.93, 7.03], [-0.44, 5.33, 6.85], [-4.77, 9.49, 7.13], [-0.74, 8.27, 8.29], [4.24, 6.38, 8.26], [1.95, 6.17, 8.42], [-0.46, 2.19, 8.58], [-4.39, 12.5, 8.51], [-7.42, 8.33, 8.6], [-5.45, 14.47, 8.69], [-7.92, 10.46, 8.94], [-10.19, 10.31, 8.89], [-5.26, 8.45, 8.95], [-1.29, 7.15, 10.26], [-5.45, 11.51, 10.3], [-7.87, 13.8, 10.28], [-0.45, 5.08, 10.4], [1.68, 5.51, 10.49], [-4.26, 9.69, 10.47], [1.97, 3.37, 10.56], [0.81, 7.6, 10.64], [-11.0, 9.11, 10.65], [-7.57, 11.65, 10.7], [3.79, 8.36, 11.98], [-4.63, 12.68, 12.06], [-2.25, 6.5, 12.06], [-8.16, 10.13, 12.21], [4.43, 6.27, 12.3], [1.48, 2.09, 12.3], [-0.7, 2.41, 12.38], [2.25, 6.04, 12.53], [1.67, 8.22, 12.54], [-6.74, 12.55, 12.62], [-4.24, 9.27, 13.87], [2.12, 3.41, 13.94], [-0.83, 4.95, 13.95], [-10.85, 9.18, 14.03], [-1.67, 7.04, 14.11], [-7.59, 11.22, 14.11], [0.45, 7.46, 14.19], [4.94, 7.13, 14.26], [-6.36, 9.41, 14.27], [1.28, 5.36, 14.35], [-6.62, 12.45, 15.6], [1.28, 2.23, 15.68], [-3.93, 10.41, 15.68], [2.51, 6.41, 15.83], [-7.39, 8.36, 15.92], [-1.48, 4.18, 15.92], [-8.42, 10.31, 16.0], [-1.98, 6.31, 16.15], [-7.19, 14.49, 16.16], [0.7, 4.27, 16.24], [-7.19, 11.36, 17.49], [0.45, 7.31, 17.56], [-10.85, 9.59, 17.57], [-6.36, 9.26, 17.65], [-4.24, 9.68, 17.73], [1.67, 5.5, 17.73], [4.94, 7.54, 17.81], [-5.08, 11.78, 17.88], [-8.04, 13.31, 17.89], [-1.67, 7.45, 17.97], [0.8, 4.18, 19.25], [-7.6, 8.5, 19.31], [-8.17, 10.71, 19.33], [-5.21, 14.31, 19.49], [-10.35, 10.43, 19.57], [-7.39, 14.62, 19.53], [2.25, 6.59, 19.62], [-3.67, 10.19, 19.79], [-1.29, 4.03, 19.79], [-9.72, 8.34, 19.85], [1.67, 5.11, 21.15], [5.0, 7.57, 21.25], [-6.8, 9.14, 21.23], [-7.92, 13.33, 21.24], [-7.59, 11.2, 21.36], [-1.68, 7.04, 21.37], [-5.47, 11.64, 21.49], [2.01, 2.94, 21.6], [-0.48, 5.2, 21.61], [-4.59, 9.56, 21.72], [-0.86, 8.3, 23.15], [4.18, 6.36, 22.85], [1.97, 6.42, 22.76], [-0.38, 2.27, 23.17], [-4.43, 12.58, 23.11], [1.49, 8.43, 23.18], [-5.62, 14.31, 23.19], [-7.81, 10.53, 23.59], [-10.12, 10.3, 23.44], [-5.29, 8.42, 23.36], [-1.29, 13.3, 6.76], [-3.64, 7.74, 6.68], [2.01, 9.11, 6.68], [-5.06, 4.96, 6.76], [1.26, 11.17, 6.95], [-4.66, 15.38, 6.97], [-2.59, 3.16, 7.08], [-1.0, 11.29, 7.03], [-3.39, 13.69, 6.85], [4.1, 9.49, 7.13], [-9.61, 8.27, 8.29], [-4.63, 6.38, 8.26], [-6.92, 6.17, 8.42], [-3.42, 10.55, 8.58], [-1.44, 4.14, 8.51], [1.44, 8.33, 8.6], [-2.49, 6.11, 8.69], [0.95, 10.46, 8.94], [-1.32, 10.31, 8.89], [3.61, 8.45, 8.95], [-4.24, 15.51, 10.26], [-2.5, 3.15, 10.3], [-4.91, 5.44, 10.28], [-3.4, 13.44, 10.4], [-7.19, 5.51, 10.49], [-1.3, 1.33, 10.47], [-0.98, 11.73, 10.56], [-8.06, 7.6, 10.64], [-2.14, 9.11, 10.65], [-4.62, 3.29, 10.7], [-5.08, 8.36, 11.98], [-1.67, 4.32, 12.06], [-5.21, 14.86, 12.06], [0.7, 10.13, 12.21], [-4.43, 6.27, 12.3], [-1.48, 10.45, 12.3], [-3.66, 10.77, 12.38], [-6.62, 6.04, 12.53], [-7.19, 8.22, 12.54], [-3.79, 4.18, 12.62], [-1.28, 0.91, 13.87], [-0.83, 11.77, 13.94], [-3.79, 13.31, 13.95], [-1.98, 9.18, 14.03], [-4.63, 15.4, 14.11], [1.28, 11.22, 14.11], [-8.42, 7.46, 14.19], [-3.93, 7.13, 14.26], [2.51, 9.41, 14.27], [-7.59, 5.36, 14.35], [-3.66, 4.09, 15.6], [-1.67, 10.59, 15.68], [-0.97, 2.05, 15.68], [-6.36, 6.41, 15.83], [1.48, 8.36, 15.92], [-4.43, 12.54, 15.92], [0.45, 10.31, 16.0], [-4.94, 14.68, 16.15], [-4.24, 6.13, 16.16], [-2.25, 12.63, 16.24], [1.67, 11.36, 17.49], [-8.42, 7.31, 17.56], [-1.98, 9.59, 17.57], [2.51, 9.26, 17.65], [-1.28, 1.32, 17.73], [-7.19, 5.5, 17.73], [-3.93, 7.54, 17.81], [-2.12, 3.41, 17.88], [-5.08, 4.95, 17.89], [-10.54, 7.45, 17.97], [-2.13, 12.55, 19.24], [1.32, 8.51, 19.33], [0.73, 10.7, 19.34], [-2.23, 5.96, 19.5], [-1.48, 10.47, 19.55], [-4.45, 6.28, 19.56], [-6.61, 6.6, 19.65], [-0.73, 1.84, 19.82], [-4.24, 12.4, 19.78], [-0.8, 8.37, 19.95], [-7.18, 5.12, 21.17], [-3.77, 7.56, 21.27], [2.18, 9.15, 21.26], [-4.91, 5.03, 21.32], [1.29, 11.25, 21.42], [-4.66, 15.41, 21.47], [-2.47, 3.3, 21.57], [-0.97, 11.31, 21.54], [-3.41, 13.6, 21.57], [-1.6, 1.2, 21.69], [-9.56, 8.46, 22.69], [-4.67, 6.48, 23.0], [-6.84, 6.23, 22.95], [-3.32, 10.7, 23.03], [-1.43, 4.13, 23.18], [-7.39, 8.26, 23.13], [-2.46, 6.13, 23.33], [0.88, 10.49, 23.36], [-1.26, 10.44, 23.43], [3.73, 8.44, 23.56], [-0.83, 8.28, 46.78], [2.37, 8.29, 47.08], [2.24, 10.32, 45.17], [-0.61, 10.4, 44.94], [-0.86, 8.17, 42.67], [2.34, 8.26, 42.77], [2.18, 10.15, 40.7], [-0.62, 10.37, 40.7], [-0.77, 8.06, 38.58], [2.34, 8.28, 38.58], [2.18, 10.15, 36.46], [-0.62, 10.37, 36.46], [-0.77, 8.06, 34.34], [2.34, 8.28, 34.34], [2.18, 10.15, 32.22], [-0.62, 10.37, 32.22], [-0.84, 8.15, 30.26], [2.34, 8.25, 30.1], [2.16, 10.36, 28.01], [-0.66, 10.45, 28.04], [-1.35, 7.05, 24.58], [1.95, 8.3, 26.21], [-6.74, 12.46, 46.78], [-3.54, 12.47, 47.08], [-3.68, 14.5, 45.17], [-6.52, 14.58, 44.94], [-6.77, 12.35, 42.67], [-3.57, 12.44, 42.77], [-3.73, 14.33, 40.7], [-6.53, 14.55, 40.7], [-6.69, 12.24, 38.58], [-3.57, 12.46, 38.58], [-3.73, 14.33, 36.46], [-6.53, 14.55, 36.46], [-6.69, 12.24, 34.34], [-3.57, 12.46, 34.34], [-3.73, 14.33, 32.22], [-6.53, 14.55, 32.22], [-6.76, 12.54, 30.04], [-3.57, 12.43, 30.14], [-3.81, 14.45, 28.01], [-6.57, 14.57, 27.96], [-7.02, 11.61, 24.89], [-3.56, 12.49, 26.07], [-0.83, 4.1, 46.78], [2.37, 4.11, 47.08], [2.24, 6.14, 45.17], [-0.61, 6.22, 44.94], [-0.86, 3.99, 42.67], [2.34, 4.08, 42.77], [2.18, 5.97, 40.7], [-0.62, 6.19, 40.7], [-0.77, 3.88, 38.58], [2.34, 4.1, 38.58], [2.18, 5.97, 36.46], [-0.62, 6.19, 36.46], [-0.77, 3.88, 34.34], [2.34, 4.1, 34.34], [2.18, 5.97, 32.22], [-0.62, 6.19, 32.22], [-0.8, 4.01, 30.09], [2.32, 4.08, 30.19], [2.22, 6.05, 27.95], [-0.59, 6.13, 28.09], [-0.81, 4.15, 26.23], [2.41, 4.24, 25.58], [-6.74, 8.28, 46.78], [-3.54, 8.29, 47.08], [-3.68, 10.32, 45.17], [-6.52, 10.4, 44.94], [-6.77, 8.17, 42.67], [-3.57, 8.26, 42.77], [-3.73, 10.15, 40.7], [-6.53, 10.37, 40.7], [-6.69, 8.06, 38.58], [-3.57, 8.28, 38.58], [-3.73, 10.15, 36.46], [-6.53, 10.37, 36.46], [-6.69, 8.06, 34.34], [-3.57, 8.28, 34.34], [-3.73, 10.15, 32.22], [-6.53, 10.37, 32.22], [-6.73, 8.19, 30.24], [-3.57, 8.23, 30.14], [-3.69, 10.22, 27.84], [-6.54, 10.32, 27.55], [-6.9, 8.1, 26.08], [-3.48, 8.25, 25.86], [5.08, 8.28, 46.78], [-9.45, 8.29, 47.08], [-9.59, 10.32, 45.17], [-0.61, 2.04, 44.94], [5.05, 8.17, 42.67], [-9.49, 8.26, 42.77], [-9.64, 10.15, 40.7], [-0.62, 2.01, 40.7], [5.14, 8.06, 38.58], [-9.48, 8.28, 38.58], [-9.64, 10.15, 36.46], [-0.62, 2.01, 36.46], [5.14, 8.06, 34.34], [-9.48, 8.28, 34.34], [-9.64, 10.15, 32.22], [-0.62, 2.01, 32.22], [5.12, 8.08, 30.05], [-9.49, 8.32, 30.11], [-9.62, 10.23, 27.89], [-0.64, 2.08, 28.02], [4.44, 8.7, 25.28], [-9.66, 8.24, 26.0], [-0.83, 12.46, 46.78], [-3.54, 4.11, 47.08], [-3.68, 6.14, 45.17], [-6.52, 6.22, 44.94], [-0.86, 12.35, 42.67], [-3.57, 4.08, 42.77], [-3.73, 5.97, 40.7], [-6.53, 6.19, 40.7], [-0.77, 12.24, 38.58], [-3.57, 4.1, 38.58], [-3.73, 5.97, 36.46], [-6.53, 6.19, 36.46], [-0.77, 12.24, 34.34], [-3.57, 4.1, 34.34], [-3.73, 5.97, 32.22], [-6.53, 6.19, 32.22], [-0.79, 12.29, 30.14], [-3.57, 4.1, 30.18], [-3.59, 6.18, 27.77], [-6.5, 6.15, 27.9], [-0.87, 12.33, 26.09], [-3.54, 4.07, 25.84]], "relaxed_positions_A": [[1.67, 4.94, 6.76], [5.23, 7.74, 6.68], [-6.86, 9.11, 6.68], [-8.02, 13.32, 6.76], [-7.61, 11.17, 6.95], [-1.71, 7.02, 6.97], [-5.55, 11.52, 7.08], [1.95, 2.93, 7.03], [-0.44, 5.33, 6.85], [-4.77, 9.49, 7.13], [-0.74, 8.27, 8.29], [4.24, 6.38, 8.26], [1.95, 6.17, 8.42], [-0.46, 2.19, 8.58], [-4.39, 12.5, 8.51], [-7.42, 8.33, 8.6], [-5.45, 14.47, 8.69], [-7.92, 10.46, 8.94], [-10.19, 10.31, 8.89], [-5.26, 8.45, 8.95], [-1.29, 7.15, 10.26], [-5.45, 11.51, 10.3], [-7.87, 13.8, 10.28], [-0.45, 5.08, 10.4], [1.68, 5.51, 10.49], [-4.26, 9.69, 10.47], [1.97, 3.37, 10.56], [0.81, 7.6, 10.64], [-11.0, 9.11, 10.65], [-7.57, 11.65, 10.7], [3.79, 8.36, 11.98], [-4.63, 12.68, 12.06], [-2.25, 6.5, 12.06], [-8.16, 10.13, 12.21], [4.43, 6.27, 12.3], [1.48, 2.09, 12.3], [-0.7, 2.41, 12.38], [2.25, 6.04, 12.53], [1.67, 8.22, 12.54], [-6.74, 12.55, 12.62], [-4.24, 9.27, 13.87], [2.12, 3.41, 13.94], [-0.83, 4.95, 13.95], [-10.85, 9.18, 14.03], [-1.67, 7.04, 14.11], [-7.59, 11.22, 14.11], [0.45, 7.46, 14.19], [4.94, 7.13, 14.26], [-6.36, 9.41, 14.27], [1.28, 5.36, 14.35], [-6.62, 12.45, 15.6], [1.28, 2.23, 15.68], [-3.93, 10.41, 15.68], [2.51, 6.41, 15.83], [-7.39, 8.36, 15.92], [-1.48, 4.18, 15.92], [-8.42, 10.31, 16.0], [-1.98, 6.31, 16.15], [-7.19, 14.49, 16.16], [0.7, 4.27, 16.24], [-7.19, 11.36, 17.49], [0.45, 7.31, 17.56], [-10.85, 9.59, 17.57], [-6.36, 9.26, 17.65], [-4.24, 9.68, 17.73], [1.67, 5.5, 17.73], [4.94, 7.54, 17.81], [-5.08, 11.78, 17.88], [-8.04, 13.31, 17.89], [-1.67, 7.45, 17.97], [0.81, 4.17, 19.22], [-7.61, 8.5, 19.29], [-8.18, 10.69, 19.29], [-5.22, 14.31, 19.47], [-10.34, 10.42, 19.55], [-7.39, 14.63, 19.51], [2.25, 6.59, 19.58], [-3.65, 10.21, 19.75], [-1.27, 4.03, 19.77], [-9.73, 8.35, 19.82], [1.69, 5.1, 21.09], [5.01, 7.58, 21.2], [-6.8, 9.16, 21.16], [-7.92, 13.33, 21.2], [-7.58, 11.2, 21.31], [-1.68, 7.03, 21.32], [-5.47, 11.64, 21.42], [2.03, 2.93, 21.54], [-0.47, 5.2, 21.54], [-4.6, 9.56, 21.65], [-0.84, 8.27, 23.06], [4.18, 6.37, 22.81], [1.99, 6.49, 22.61], [-0.37, 2.28, 23.07], [-4.44, 12.56, 23.05], [1.5, 8.44, 23.12], [-5.62, 14.29, 23.08], [-7.82, 10.47, 23.48], [-10.11, 10.29, 23.37], [-5.31, 8.43, 23.27], [-1.29, 13.3, 6.76], [-3.64, 7.74, 6.68], [2.01, 9.11, 6.68], [-5.06, 4.96, 6.76], [1.26, 11.17, 6.95], [-4.66, 15.38, 6.97], [-2.59, 3.16, 7.08], [-1.0, 11.29, 7.03], [-3.39, 13.69, 6.85], [4.1, 9.49, 7.13], [-9.61, 8.27, 8.29], [-4.63, 6.38, 8.26], [-6.92, 6.17, 8.42], [-3.42, 10.55, 8.58], [-1.44, 4.14, 8.51], [1.44, 8.33, 8.6], [-2.49, 6.11, 8.69], [0.95, 10.46, 8.94], [-1.32, 10.31, 8.89], [3.61, 8.45, 8.95], [-4.24, 15.51, 10.26], [-2.5, 3.15, 10.3], [-4.91, 5.44, 10.28], [-3.4, 13.44, 10.4], [-7.19, 5.51, 10.49], [-1.3, 1.33, 10.47], [-0.98, 11.73, 10.56], [-8.06, 7.6, 10.64], [-2.14, 9.11, 10.65], [-4.62, 3.29, 10.7], [-5.08, 8.36, 11.98], [-1.67, 4.32, 12.06], [-5.21, 14.86, 12.06], [0.7, 10.13, 12.21], [-4.43, 6.27, 12.3], [-1.48, 10.45, 12.3], [-3.66, 10.77, 12.38], [-6.62, 6.04, 12.53], [-7.19, 8.22, 12.54], [-3.79, 4.18, 12.62], [-1.28, 0.91, 13.87], [-0.83, 11.77, 13.94], [-3.79, 13.31, 13.95], [-1.98, 9.18, 14.03], [-4.63, 15.4, 14.11], [1.28, 11.22, 14.11], [-8.42, 7.46, 14.19], [-3.93, 7.13, 14.26], [2.51, 9.41, 14.27], [-7.59, 5.36, 14.35], [-3.66, 4.09, 15.6], [-1.67, 10.59, 15.68], [-0.97, 2.05, 15.68], [-6.36, 6.41, 15.83], [1.48, 8.36, 15.92], [-4.43, 12.54, 15.92], [0.45, 10.31, 16.0], [-4.94, 14.68, 16.15], [-4.24, 6.13, 16.16], [-2.25, 12.63, 16.24], [1.67, 11.36, 17.49], [-8.42, 7.31, 17.56], [-1.98, 9.59, 17.57], [2.51, 9.26, 17.65], [-1.28, 1.32, 17.73], [-7.19, 5.5, 17.73], [-3.93, 7.54, 17.81], [-2.12, 3.41, 17.88], [-5.08, 4.95, 17.89], [-10.54, 7.45, 17.97], [-2.12, 12.54, 19.22], [1.31, 8.51, 19.31], [0.71, 10.68, 19.3], [-2.23, 5.96, 19.47], [-1.48, 10.46, 19.53], [-4.45, 6.28, 19.54], [-6.61, 6.6, 19.61], [-0.71, 1.86, 19.79], [-4.23, 12.4, 19.77], [-0.81, 8.37, 19.91], [-7.17, 5.1, 21.13], [-3.76, 7.56, 21.21], [2.18, 9.18, 21.2], [-4.92, 5.02, 21.26], [1.29, 11.25, 21.37], [-4.67, 15.39, 21.43], [-2.46, 3.3, 21.51], [-0.96, 11.31, 21.49], [-3.4, 13.6, 21.52], [-1.61, 1.2, 21.64], [-9.56, 8.45, 22.63], [-4.67, 6.5, 22.92], [-6.82, 6.24, 22.86], [-3.31, 10.71, 22.92], [-1.41, 4.14, 23.09], [-7.39, 8.26, 23.03], [-2.47, 6.11, 23.22], [0.85, 10.48, 23.28], [-1.27, 10.4, 23.35], [3.71, 8.46, 23.5], [-0.86, 8.27, 46.71], [2.34, 8.28, 47.0], [2.21, 10.31, 45.1], [-0.64, 10.39, 44.86], [-0.89, 8.16, 42.6], [2.31, 8.25, 42.69], [2.15, 10.14, 40.63], [-0.64, 10.36, 40.63], [-0.8, 8.05, 38.51], [2.31, 8.27, 38.51], [2.15, 10.14, 36.39], [-0.64, 10.36, 36.39], [-0.8, 8.05, 34.27], [2.31, 8.27, 34.27], [2.15, 10.14, 32.15], [-0.64, 10.36, 32.15], [-0.86, 8.13, 30.2], [2.3, 8.23, 30.01], [2.13, 10.34, 27.97], [-0.69, 10.47, 27.94], [-1.34, 7.0, 24.48], [1.91, 8.3, 26.15], [-6.77, 12.45, 46.71], [-3.57, 12.46, 47.0], [-3.7, 14.49, 45.1], [-6.55, 14.57, 44.86], [-6.8, 12.34, 42.6], [-3.6, 12.43, 42.69], [-3.76, 14.32, 40.63], [-6.55, 14.54, 40.63], [-6.71, 12.23, 38.51], [-3.6, 12.45, 38.51], [-3.76, 14.32, 36.39], [-6.55, 14.54, 36.39], [-6.71, 12.23, 34.27], [-3.6, 12.45, 34.27], [-3.76, 14.32, 32.15], [-6.55, 14.54, 32.15], [-6.78, 12.52, 30.0], [-3.62, 12.42, 30.05], [-3.85, 14.44, 27.95], [-6.61, 14.55, 27.9], [-6.97, 11.55, 24.76], [-3.54, 12.51, 25.99], [-0.86, 4.09, 46.71], [2.34, 4.1, 47.0], [2.21, 6.13, 45.1], [-0.64, 6.21, 44.86], [-0.89, 3.98, 42.6], [2.31, 4.07, 42.69], [2.15, 5.96, 40.63], [-0.64, 6.18, 40.63], [-0.8, 3.87, 38.51], [2.31, 4.09, 38.51], [2.15, 5.96, 36.39], [-0.64, 6.18, 36.39], [-0.8, 3.87, 34.27], [2.31, 4.09, 34.27], [2.15, 5.96, 32.15], [-0.64, 6.18, 32.15], [-0.85, 4.0, 30.02], [2.32, 4.09, 30.08], [2.22, 6.01, 27.85], [-0.62, 6.16, 27.99], [-0.77, 4.14, 26.19], [2.56, 4.42, 25.29], [-6.77, 8.27, 46.71], [-3.57, 8.28, 47.0], [-3.7, 10.31, 45.1], [-6.55, 10.39, 44.86], [-6.8, 8.16, 42.6], [-3.6, 8.25, 42.69], [-3.76, 10.14, 40.63], [-6.55, 10.36, 40.63], [-6.71, 8.05, 38.51], [-3.6, 8.27, 38.51], [-3.76, 10.14, 36.39], [-6.55, 10.36, 36.39], [-6.71, 8.05, 34.27], [-3.6, 8.27, 34.27], [-3.76, 10.14, 32.15], [-6.55, 10.36, 32.15], [-6.72, 8.18, 30.21], [-3.59, 8.23, 30.03], [-3.7, 10.2, 27.77], [-6.57, 10.37, 27.46], [-6.94, 8.11, 26.04], [-3.44, 8.28, 25.73], [5.05, 8.27, 46.71], [-9.48, 8.28, 47.0], [-9.62, 10.31, 45.1], [-0.64, 2.03, 44.86], [5.03, 8.16, 42.6], [-9.51, 8.25, 42.69], [-9.67, 10.14, 40.63], [-0.64, 2.0, 40.63], [5.11, 8.05, 38.51], [-9.51, 8.27, 38.51], [-9.67, 10.14, 36.39], [-0.64, 2.0, 36.39], [5.11, 8.05, 34.27], [-9.51, 8.27, 34.27], [-9.67, 10.14, 32.15], [-0.64, 2.0, 32.15], [5.07, 8.05, 30.0], [-9.49, 8.3, 30.02], [-9.65, 10.18, 27.89], [-0.67, 2.06, 27.95], [4.38, 8.71, 25.23], [-9.69, 8.27, 25.95], [-0.86, 12.45, 46.71], [-3.57, 4.1, 47.0], [-3.7, 6.13, 45.1], [-6.55, 6.21, 44.86], [-0.89, 12.34, 42.6], [-3.6, 4.07, 42.69], [-3.76, 5.96, 40.63], [-6.55, 6.18, 40.63], [-0.8, 12.23, 38.51], [-3.6, 4.09, 38.51], [-3.76, 5.96, 36.39], [-6.55, 6.18, 36.39], [-0.8, 12.23, 34.27], [-3.6, 4.09, 34.27], [-3.76, 5.96, 32.15], [-6.55, 6.18, 32.15], [-0.84, 12.27, 30.08], [-3.61, 4.11, 30.09], [-3.56, 6.18, 27.64], [-6.5, 6.19, 27.88], [-0.84, 12.43, 26.06], [-3.48, 4.05, 25.74]], "largest_force_eV_per_A": 0.014}, "notes_on_the_results": {"warnings": ["The joined cell has rearranged, moving an atom of Ge in GeTe by 1.8 Å, and another search could end elsewhere.", "The crystals have begun to react or mix, and the values include that. These atoms have lost at least half of their shortest bonds to their own crystal, and are bonded to the other: 3 Ge of GeTe (from Te to O).", "The comparison with measurements had no search of the whole zone, and took every spin–orbit shift from r²SCAN, so it doesn't test how the edges of GeTe are found here."], "why_null": "Values of lattice_lengths_A and fit that aren't known to be sound are left out."}, "run_times": ["structure search with the learned potential PET-MAD and D3 (332 atoms): 911 s on 16 vCPUs (Intel Xeon).", "r²SCAN+rVV10 potentials and edges of a bulk crystal in our DFT code (40 atoms): 13 s on 16 vCPUs (AMD EPYC).", "HSE06 band edges of a bulk crystal in our DFT code (40 atoms): 102 s on 60 vCPUs (AMD EPYC).", "r²SCAN+rVV10 potentials and edges of a bulk crystal in our DFT code (2 atoms): 11 s on 16 vCPUs (AMD EPYC).", "HSE06 band edges of a bulk crystal in our DFT code (2 atoms): 11 s on 16 vCPUs (AMD EPYC).", "r²SCAN+rVV10 relaxation of a slab in our DFT code, 4 runs (332 atoms): 4,132 to 7,907 s each on 60 vCPUs (AMD EPYC, Intel Xeon).", "r²SCAN+rVV10 single point of a slab in our DFT code, 2 runs (332 atoms): 1,455 to 2,141 s each on 60 vCPUs (AMD EPYC).", "r²SCAN+rVV10 relaxation of a slab in our DFT code, 2 runs (200 atoms): 2,313 to 2,640 s each on 16 vCPUs (AMD EPYC).", "r²SCAN+rVV10 single point of a slab in our DFT code, 2 runs (200 atoms): 405 to 555 s each on 16 vCPUs (AMD EPYC).", "r²SCAN+rVV10 relaxation of a slab in our DFT code (132 atoms): 194 s on 16 vCPUs (AMD EPYC).", "r²SCAN+rVV10 single point of a slab in our DFT code (132 atoms): 71 s on 16 vCPUs (AMD EPYC).", "HSE06 band edges of Lu₂O₃, at listed points and over the zone, in our DFT code (40 atoms): 25 s on 16 vCPUs (AMD EPYC).", "HSE06 band edges of GeTe, at listed points and over the zone, in our DFT code (2 atoms): 11 s on 16 vCPUs (AMD EPYC).", "HSE06 band edges of GeTe over the zone, without and with spin–orbit coupling, each started from r²SCAN, in our DFT code (2 atoms): 110 s on 16 vCPUs (Intel Xeon)."]}